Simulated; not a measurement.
{"formula": "Th2Al2Se", "space_group": "R-3m", "property": "Bader charges", "method": {"name": "r²SCAN+rVV10, with Bader's analysis of the density", "program": "our DFT code", "known_error": "In our tests on over 100 crystals, our DFT code's and VASP's mean charges of an element differed by 0.01 e in the median, and by about 0.3 e at most, in perchlorates, where our DFT code's match a calculation with all the electrons."}, "notes": ["A Bader charge is not an oxidation state: in a salt it's usually smaller, and in an alloy it also counts how the atoms share the space.", "Our own script averages the atoms' charges, and gives any maximum of the density on a bond between two like atoms of a non-metal or metalloid to those atoms.", "Electrons between the atoms, as in an electride, count as an atom's unless the density has a maximum there.", "The values leave out spin–orbit coupling."], "caution": "Some of these results are doubtful; see the notes after them.", "structure": {"cell": {"a": 4.278, "c": 23.446}, "sites": [["Th", "6c", 0, 0, 0.4117], ["Al", "6c", 0, 0, 0.1695], ["Se", "3a", 0, 0, 0]], "relaxed_in": "r²SCAN+rVV10", "starting_structure": "a guess, made by putting other elements into another crystal's structure, and relaxing or resizing it with learned potentials"}, "values": {"mean_charges_e": {"Th": 1.53, "Al": null, "Se": -1.45}, "mean_basin_volumes_Å3": {"Th": 25.8, "Al": 17.2, "Se": 29.9}, "electrons_outside_the_atoms_per_formula_unit": null}, "ground_state": {"method": "r²SCAN+rVV10", "program": "our DFT code", "energy_above_hull_meV_per_atom": 0, "magnetic_order": "none"}, "notes_on_the_results": {"notes": ["The density has maxima away from the nuclei, whose 1.64 electrons per formula unit belong to no atom.", "Some are so faint that a small change of the density could remove them. Al has +0.02 e with them and about −0.80 without, so its charge is not settled.", "The basins leave out 6% of the cell, where the density is under 0.001 electrons per bohr³ or belongs to no atom."]}, "run_times": {"this_property": ["Our DFT code, r²SCAN+rVV10 single point with Bader charges (5 atoms, 864 k-points): 20 s on 4 vCPUs (Intel Xeon)."]}}